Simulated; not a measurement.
{"reaction": "NbF5 + SiCl(CH3)3 → NbClF4 + SiF(CH3)3", "what": "Exchange of ligands in the gas: F on Nb changes places with Cl on the Si of SiCl(CH3)3.", "about": "One reaction of two uncharged molecules in the gas. The first is a precursor for atomic layer or chemical vapour deposition, a fragment of one or the product of its earlier exchanges, and the other a co-reactant, etchant, by-product or radical that it may meet. Such reactions run where doses overlap, and are only analogues of those on a surface. The reaction was listed by rule, so the same pair may react faster in another way, and its molecules may never have been made. Each is taken as a monomer, though some, such as BH3 and many of Al's, dimerise. Formulas show which atoms are joined, and no multiple bonds.", "method": {"program": "PySCF 2.15.1, in Gaussian basis sets with density fitting. Elements beyond Kr have scalar-relativistic core potentials, and lighter ones no relativity.", "search": "The learned potential OrbMol-v2 searched each molecule's shapes, conformers and spins. It sought the path from random guesses with the bonds half made, and by drawing the free molecules together, and followed each saddle down on both sides. Isomers of one complex are taken to interconvert freely.", "structures": "The lowest few forms of each molecule and the lowest path's saddles were relaxed in ωB97X-D3(BJ), in def2-TZVP with def2-SVP on C and H. So were that path's intermediates, and the reactants' complex and the deepest one where the potential binds them by over 34 kJ/mol, in one whole spin. That functional also gave the harmonic vibrations (by finite differences), the dipoles, the Mayer bond orders and the Hirshfeld charges, whose free atoms are spherical, spin-restricted Hartree–Fock ones.", "energies": "Single points on those structures in def2-TZVPD, with no counterpoise correction. ωB97M-V is the main method, and each molecule has the spin that is lowest in it. Open shells are unrestricted, and so is a singlet saddle, pair's complex or molecule with a partly filled d shell, where ωB97X-D3(BJ) finds that lower. Those states were tested for stability only in that functional, from which the others start. The d⁰ molecules of Cr, Ru and Os were tested too, unless a doubt says otherwise, but are taken as open shells only where all four functionals prefer that by 8 kJ/mol or more, since exact exchange favours it. Other singlet molecules are restricted and untested. r²SCAN has no exact exchange, and usually puts barriers too low. Spin–orbit coupling is left out, but for the levels of free O, OH and halogen atoms, which are from separate first-order PBE0 runs in our DFT code.", "CCSD(T)": "On restricted Hartree–Fock orbitals with a frozen core, in def2-TZVPP, plus MP2's change on going to def2-QZVPP. It isn't extrapolated to a complete basis. Transition metals' outer s and p shells, and the d shells of Ga to Br and In to I, are correlated in these valence bases with no counterpoise correction, which overbinds their saddles and complexes (by up to 26 kJ/mol, or 39%, in a few tests in MP2).", "thermal_terms": "Ideal gases at 1 bar, of rigid rotors with unscaled harmonic vibrations, each in one conformer. The entropy of modes under about 100 cm⁻¹ is damped by Grimme's formula. All the methods share these terms.", "rates": "Transition-state theory from the free reactants over each saddle, with Eckart's tunnelling. That is in series with their meeting, as hard spheres 5 Å across, and with the products' parting, by detailed balance with such a meeting (or for a single product, with its falling apart at kT/h). They're forward rates, in the limit of high pressure, with any complex in a steady state. An error of 10 kJ/mol changes one eightfold at 300 °C. The shared entropies' error can be tenfold too, and isn't in the spread."}, "known_errors": ["Against measurements on small molecules, ωB97M-V missed three of our five marks. Its reaction enthalpies are off by 7 kJ/mol on average (8%) in 27 cases with no transition metal, which passed, and by 20 (24%) in 14 with one, which missed. Its 16 rates of abstraction are off threefold on average, which passed. Its 12 other rates are off twentyfold, and their changes between like cases by 106%, which missed. The worst are its only two of transition metals: Ti(NMe2)4 with NH3 is ten million times too slow, for no known reason, and Fe(CO)4 with H2, which changes spin, 20,000 times too fast. Its 20 activation energies are off by 7 kJ/mol (42%), which missed. In that order CCSD(T), which lacks that Ti case, is off by 6%, 16%, elevenfold, eightfold and 21%. Four more cases have no calculated rate. Nearly all the rates are of silanes and germanes, and none is of Mo, W, Ru, Rh or Ir, nor of an exchange between centres, a silylation, an addition to an oxo or a transfer of O.", "In 47 random cases with a rate, most of them small, a separate search from other random starts gave one over ten times higher in 1 (2%), by 300,000 times, and over ten times lower in 2.", "DFT refines only the potential's lowest saddle for a stage, unless that fails. "], "molecules": {"NbF5": {"spin": "singlet", "reacting_bonds": ["Nb–F 1.87 Å, order 0.93"], "charges_e": ["Nb +1.16"], "dipole_D": 0.01, "symmetry_number": 6}, "SiCl(CH3)3": {"spin": "singlet", "reacting_bonds": ["Si–Cl 2.08 Å, order 1.09"], "charges_e": ["Si +0.39"], "dipole_D": 2.32, "symmetry_number": 3}, "NbClF4": {"spin": "singlet", "reacting_bonds": ["Nb–Cl 2.25 Å, order 1.12"], "charges_e": ["Nb +1.06"], "dipole_D": 0.76, "symmetry_number": 2}, "SiF(CH3)3": {"spin": "singlet", "reacting_bonds": ["Si–F 1.62 Å, order 1.07"], "charges_e": ["Si +0.45"], "dipole_D": 1.9, "symmetry_number": 3}}, "reaction_enthalpy_at_298_K_kJ_mol": {"ωB97M-V": -8.2, "PW6B95-D3(BJ)": -14.4, "PBE0-D3(BJ)": -8.7, "r²SCAN-D4": -12.2, "CCSD(T)": -14.9, "range": "6.7 kJ/mol, 57% of their mean size", "signs": "agree"}, "of_which_zero_point_kJ_mol": -0.1, "reaction_entropy_at_298_K_J_mol_K": 9.1, "ωB97M-V_reaction_free_energy_at_1_bar_kJ_mol": {"100 °C": -11.5, "200 °C": -12.3, "300 °C": -13.0, "400 °C": -13.7}, "paths": [{"whole_spin": "singlet", "tries": 128, "path": "The lowest found. A lower one may exist.", "stages": [{"saddle_between": "the reactants' complex and the products' complex, by descents on the potential, whose saddle is like this one", "imaginary_mode_cm-1": "201i", "enthalpy_over_the_free_reactants_at_298_K_kJ_mol": {"ωB97M-V": 35.7, "PW6B95-D3(BJ)": 37.4, "PBE0-D3(BJ)": 46.2, "r²SCAN-D4": 40.3, "range": "10.5 kJ/mol, 26% of their mean size", "signs": "agree"}, "of_which_zero_point_kJ_mol": 2.9, "entropy_at_298_K_J_mol_K": -166.9, "parting": ["Nb–F 2.03 Å, order 0.44", "Si–Cl 2.56 Å, order 0.41"], "forming": ["Nb–Cl 2.46 Å, order 0.67", "Si–F 1.97 Å, order 0.41"], "charge_on_the_first_reactants_atoms_e": -0.11, "structure_Å": "Nb 0.00 0.00 0.00; F 0.79 1.10 1.28; F 0.73 -1.51 0.75; F 1.69 0.32 -1.09; F -0.60 -0.96 -1.49; F -1.67 0.10 0.76; C 1.46 3.35 -3.23; H 2.25 3.58 -3.97; H 1.46 4.15 -2.48; H 0.49 3.34 -3.75; Si 1.90 1.69 -2.49; C 1.62 0.38 -3.77; H 1.94 0.76 -4.76; H 2.16 -0.54 -3.55; H 0.54 0.14 -3.84; C 3.58 1.95 -1.75; H 4.18 2.59 -2.40; H 4.11 1.00 -1.57; H 3.48 2.46 -0.78; Cl -0.37 2.03 -1.33"}], "lowest_complexes_found": [{"what": "the products' complex", "enthalpy_over_the_free_reactants_at_298_K_kJ_mol": {"ωB97M-V": -66.6, "PW6B95-D3(BJ)": -69.4, "PBE0-D3(BJ)": -58.5, "r²SCAN-D4": -67.0, "range": "10.9 kJ/mol, 17% of their mean size", "signs": "agree"}, "entropy_at_298_K_J_mol_K": -149.6, "parting": ["Nb–F 2.25 Å, order 0.21", "Si–Cl 4.14 Å, order 0.00"], "forming": ["Nb–Cl 2.32 Å, order 1.06", "Si–F 1.69 Å, order 0.75"], "charge_on_the_first_reactants_atoms_e": -0.09}, {"what": "the reactants' complex", "enthalpy_over_the_free_reactants_at_298_K_kJ_mol": {"ωB97M-V": -42.7, "PW6B95-D3(BJ)": -42.2, "PBE0-D3(BJ)": -37.4, "r²SCAN-D4": -40.3, "range": "5.3 kJ/mol, 13% of their mean size", "signs": "agree"}, "entropy_at_298_K_J_mol_K": -146.0, "parting": ["Nb–F 1.88 Å, order 0.87", "Si–Cl 2.14 Å, order 0.84"], "forming": ["Nb–Cl 2.72 Å, order 0.39", "Si–F 3.28 Å, order 0.00"], "charge_on_the_first_reactants_atoms_e": -0.21}]}], "rates": {"°C": [100, 200, 300, 400], "log10_rate_constant_cm3_per_molecule_and_s": {"ωB97M-V": [-20.2, -19.0, -18.3, -17.7], "PW6B95-D3(BJ)": [-20.5, -19.2, -18.4, -17.8], "PBE0-D3(BJ)": [-21.7, -20.2, -19.2, -18.5], "r²SCAN-D4": [-20.9, -19.6, -18.7, -18.0], "range": [1.5, 1.2, 0.9, 0.8]}, "ωB97M-V_log10_chance_per_collision": [-10.6, -9.5, -8.8, -8.2], "ωB97M-V_limited_at_300_°C_by": "a saddle", "ωB97M-V_tunnelling_factor_at_the_highest_saddle": [1.0, 1.0, 1.0, 1.0]}, "run_times": ["search over shapes, conformers and spins, with the learned potential OrbMol-v2, 4 runs (6 to 14 atoms): 19 to 29 s each on 4 vCPUs (AMD EPYC).", "ωB97X-D3(BJ) relaxations and vibrations, and single points in four functionals, in PySCF, 4 runs (6 to 14 atoms): 133 to 293 s each on 8 vCPUs (AMD EPYC, Intel Xeon).", "search for a reaction's path, with the learned potential OrbMol-v2, 2 runs (20 atoms): 379 to 536 s each on 16 vCPUs (Intel Xeon).", "ωB97X-D3(BJ) saddle search and vibrations, and single points in four functionals, in PySCF (20 atoms): 3,036 s on 16 vCPUs (Intel Xeon).", "ωB97X-D3(BJ) relaxation of a complex, its vibrations, and single points in four functionals, in PySCF, 2 runs (20 atoms): 1,638 to 1,686 s each on 16 vCPUs (AMD EPYC).", "CCSD(T) in a triple-zeta basis, and MP2 in that and a quadruple-zeta one, in PySCF, 3 runs (6 to 14 atoms): 463 to 721 s each on 8 vCPUs (AMD EPYC).", "CCSD(T) in a triple-zeta basis, and MP2 in that and a quadruple-zeta one, in PySCF (14 atoms): 504 s on 16 vCPUs (AMD EPYC)."]}